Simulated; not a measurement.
{"formula": "Y7Ru2Se2", "space_group": "Imm2", "property": "orbital make-up of the electronic states", "method": {"name": "r²SCAN, with Löwdin's projections of the states", "program": "our DFT code", "known_error": "In our tests on 61 crystals, our DFT code and VASP agreed within 0.05 eV on a centre and 1 point on a share nine times in ten, but another choice of orbitals often changes a share by 10 to 60% of itself, and typically moves a centre by 0.1 eV, or by 0.3 for an early metal's d and 0.7 for a metal's p."}, "notes": ["Our DFT code projects the states on free atoms' orbitals, made orthogonal by Löwdin's method, and our own script averages over energy, so counts and shares are approximate.", "A shell's centre is the mean energy of the middle 80% of its filled states, over all its element's atoms, and its marks are the means around their 10% and 90% points. Its count includes its share of the bonds, so a formally empty shell has one too.", "Energies are from the Fermi level, and states are counted down to −12 eV, or −17 for Y 4d and Se 4p. A shell may have gaps between its marks, so its centre is a mean and needn't be a level. Weight in a distant band can pull a mark far out, and the centre too.", "Densities of states are of both spins, and are converged to about 5%, except beside narrow peaks and in dips. Those at the Fermi level are averaged over about 0.1 eV, so beside a steep edge they take in its tail.", "The rest of the states lies in shells that aren't named, such as most elements' outer s, or in no orbital, as between the atoms. Most metals' empty p shells aren't projected on, so their neighbours' counts and shares take in part of that weight.", "The d shell of Y is wide enough to take in part of the neighbours' states, so its weight in the filled states and at the Fermi level can be too high.", "These states are calculated without spin–orbit coupling, which would split Se 4p."], "caution": "The crystal's structure or ground state is in some doubt; see the notes after the results.", "values": {"filled_shells": {"Y 4d": {"electrons_per_atom": 2.0, "centre_eV": -1.8, "lower_mark_eV": -4.8, "upper_mark_eV": -0.3}, "Ru 4d": {"electrons_per_atom": 7.5, "centre_eV": -1.86, "lower_mark_eV": -2.5, "upper_mark_eV": -1.1}, "Se 4p": {"electrons_per_atom": 4.7, "centre_eV": -4.46, "lower_mark_eV": -5.3, "upper_mark_eV": -2.7}}, "states_at_the_fermi_level_per_eV_per_atom": 0.54, "mean_states_per_eV_per_atom_in_ranges_from_the_fermi_level": {"−1.5 to 0 eV": 0.62, "−0.3 to 0 eV": 0.76, "0 to 0.3 eV": 0.55, "0 to 1.5 eV": 0.77}, "shares_at_the_fermi_level_percent": {"Y 4d": 68, "Ru 4d": 11, "Se 4p": 2, "the rest": 18}, "states_at_the_fermi_level_per_eV_per_atom_of_its_element": {"Y 4d": 0.58, "Ru 4d": 0.33, "Se 4p": 0.067}}, "structure": {"cell": {"a": 3.908, "b": 15.292, "c": 9.2}, "sites": [["Y", "2a", 0, 0, 0], ["Y", "4d", 0, 0.1248, 0.411], ["Y", "4d", 0, 0.316, 0.6214], ["Y", "4d", 0, 0.3587, 0.2542], ["Ru", "4d", 0, 0.2409, 0.9259], ["Se", "2a", 0, 0, 0.6591], ["Se", "2b", 0, 0.5, 0.7544]], "relaxed_in": "r²SCAN", "starting_structure": "a guess, made by putting other elements into another crystal's structure, and relaxing or resizing it with learned potentials"}, "ground_state": {"method": "r²SCAN", "program": "our DFT code", "energy_above_hull_meV_per_atom": 24, "magnetic_order": "ferromagnetic"}, "notes_on_the_results": {"notes": ["Within 1.5 eV of the Fermi level the density of states, per eV and atom and averaged over about 0.1 eV, is highest (1.00) at +1.05 eV. Within 1.5 eV of the Fermi level it is lowest (0.39) at −1.30 eV.", "The remaining notes are on the crystal's structure and ground state.", "DFT often gives a metal weak moments that the real one lacks, so this one's may not be real."]}, "run_times": {"this_property": ["Our DFT code, r²SCAN single point with density of states (11 atoms, 10×10×10 k-mesh, 18×18×18 k-mesh for the density of states, spin-polarised): 10 min on 16 vCPUs (AMD EPYC)."]}}